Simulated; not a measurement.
{"series": "Adsorption of ethyl compounds, EtX, on α-cristobalite SiO₂(101) with 4.9 Si–CH₃ per nm², beyond DFT", "what_changes": "the head group X", "about": "These values are gathered from the members' own records, and the series may have further members that aren't given here. A pair of members is compared in the methods that have both. The methods disagree on it if two put it in opposite orders, each by more than any stated margin, and it's otherwise too close to tell if one is within that margin. Signs are counted likewise. A percentage is null where the mean size is within the margin. Agreement between methods doesn't show that they're right.", "quantities": [{"quantity": "adsorption energy, in eV", "methods_and_checks": ["Plane-wave PAW DFT, with one adsorbate in a periodic slab's cell. A learned potential proposed the poses, r²SCAN+rVV10 relaxed the best, and the other functionals took its lowest structure, which they relaxed again on metals and left as it was elsewhere, so another form may be lower in them. Each value is for the lowest structure found in which the adsorbate stays whole, counted from the clean slab and the free adsorbate, and is negative for binding. A member that reacted in every start, or in effect in its lowest structure, is missing. Reactions weren't searched for and no barrier was calculated, so a member with no remark on a lower product may be only metastable too. Members can also differ in their cell, as each one's coverage shows, and unlike surfaces in their slab's thickness and in how fully they're ended. The methods beyond DFT are single points on r²SCAN+rVV10's structures. The RPA takes the whole slab and PBEsol's orbitals, and rSE adds renormalised single excitations. A CCSD(T)-corrected value is RPA+rSE's on the slab, or failing that r²SCAN+rVV10's, plus CCSD(T)'s difference from it on a capped cluster."], "members": [{"member": "EtOH", "note": "0.6 per nm²; hydrogen-bonded; in r²SCAN+rVV10 its class is unchecked against measurements; in CCSD(T) its class is unchecked against measurements", "CCSD(T)-corrected": -0.37, "RPA+rSE": -0.41, "RPA": -0.29, "r²SCAN+rVV10": -0.43, "rev-vdW-DF2": -0.38, "RPBE-D3": -0.41, "HSE06-D3": -0.4, "ωB97M-V": -0.44}, {"member": "EtSH", "note": "0.6 per nm²; no bond to the surface; in r²SCAN+rVV10 its class is unchecked against measurements; in CCSD(T) its class is unchecked against measurements", "CCSD(T)-corrected": -0.3, "RPA+rSE": -0.32, "RPA": -0.23, "r²SCAN+rVV10": -0.33, "rev-vdW-DF2": -0.31, "RPBE-D3": -0.38, "HSE06-D3": -0.39, "ωB97M-V": -0.36}], "agreement": {"margin": 0.05, "all methods": {"on_each_member's_sign": {"agree": 2, "disagree": 0}, "on_each_pair's_order": {"agree": 0, "disagree": 0, "too_close_to_tell": 1}}, "RPA+rSE against CCSD(T)-corrected": {"on_each_member's_sign": {"agree": 2, "disagree": 0}, "on_each_pair's_order": {"agree": 1, "disagree": 0}, "mean_difference": -0.03, "mean_absolute_difference_as_percent_of_the_mean_size": 9.0, "mean_absolute_difference_in_changes_between_members_as_percent_of_their_mean_size": 28.6}, "RPA against CCSD(T)-corrected": {"on_each_member's_sign": {"agree": 2, "disagree": 0}, "on_each_pair's_order": {"agree": 1, "disagree": 0}, "mean_difference": 0.075, "mean_absolute_difference_as_percent_of_the_mean_size": 22.4, "mean_absolute_difference_in_changes_between_members_as_percent_of_their_mean_size": 14.3}, "r²SCAN+rVV10 against CCSD(T)-corrected": {"on_each_member's_sign": {"agree": 2, "disagree": 0}, "on_each_pair's_order": {"agree": 1, "disagree": 0}, "mean_difference": -0.045, "mean_absolute_difference_as_percent_of_the_mean_size": 13.4, "mean_absolute_difference_in_changes_between_members_as_percent_of_their_mean_size": 42.9}, "rev-vdW-DF2 against CCSD(T)-corrected": {"on_each_member's_sign": {"agree": 2, "disagree": 0}, "on_each_pair's_order": {"agree": 1, "disagree": 0}, "mean_difference": -0.01, "mean_absolute_difference_as_percent_of_the_mean_size": 3.0, "mean_absolute_difference_in_changes_between_members_as_percent_of_their_mean_size": 0.0}, "RPBE-D3 against CCSD(T)-corrected": {"on_each_member's_sign": {"agree": 2, "disagree": 0}, "on_each_pair's_order": {"agree": 0, "disagree": 0, "too_close_to_tell": 1}, "mean_difference": -0.06, "mean_absolute_difference_as_percent_of_the_mean_size": 17.9, "mean_absolute_difference_in_changes_between_members_as_percent_of_their_mean_size": 57.1}, "HSE06-D3 against CCSD(T)-corrected": {"on_each_member's_sign": {"agree": 2, "disagree": 0}, "on_each_pair's_order": {"agree": 0, "disagree": 0, "too_close_to_tell": 1}, "mean_difference": -0.06, "mean_absolute_difference_as_percent_of_the_mean_size": 17.9, "mean_absolute_difference_in_changes_between_members_as_percent_of_their_mean_size": 85.7}, "ωB97M-V against CCSD(T)-corrected": {"on_each_member's_sign": {"agree": 2, "disagree": 0}, "on_each_pair's_order": {"agree": 1, "disagree": 0}, "mean_difference": -0.065, "mean_absolute_difference_as_percent_of_the_mean_size": 19.4, "mean_absolute_difference_in_changes_between_members_as_percent_of_their_mean_size": 14.3}}}]}